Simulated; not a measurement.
{"formula": "FrTlPb", "space_group": "Cm", "property": "orbital make-up of the electronic states", "method": {"name": "r²SCAN, with Löwdin's projections of the states", "program": "our DFT code", "known_error": "In our tests on 61 crystals, our DFT code and VASP agreed within 0.05 eV on a centre and 1 point on a share nine times in ten, but another choice of orbitals often changes a share by 10 to 60% of itself, and typically moves a centre by 0.1 eV, or by 0.3 for an early metal's d and 0.7 for a metal's p."}, "notes": ["Our DFT code projects the states on free atoms' orbitals, made orthogonal by Löwdin's method, and our own script averages over energy, so counts and shares are approximate.", "A shell's centre is the mean energy of the middle 80% of its filled states, over all its element's atoms, and its marks are the means around their 10% and 90% points. Its count includes its share of the bonds, so a formally empty shell has one too.", "Energies are from the Fermi level, and states are counted down to −17 eV. A shell may have gaps between its marks, so its centre is a mean and needn't be a level. Weight in a distant band can pull a mark far out, and the centre too.", "Densities of states are of both spins, and are converged to about 5%, except beside narrow peaks and in dips. Those at the Fermi level are averaged over about 0.1 eV, so beside a steep edge they take in its tail.", "The empty d shell of Fr isn't projected on, though those of Ca, Sr and Ba are. So the other atoms' figures take in part of that weight, and can read up to about a fifth higher than they would beside one of those three.", "The rest of the states lies in shells that aren't named, such as most elements' outer s, or in no orbital, as between the atoms. Most metals' empty p shells aren't projected on, so their neighbours' counts and shares take in part of that weight.", "These states are calculated without spin–orbit coupling, which would split Pb 6p and Tl 6p.", "The remaining notes are on the crystal's structure and ground state.", "Nearly all the compounds of Fr from which the hull is built are copies of like elements' compounds, so a missing competing phase is likelier than usual."], "values": {"filled_shells": {"Tl 6s": {"electrons_per_atom": 1.7, "centre_eV": -5.9, "lower_mark_eV": -8.4, "upper_mark_eV": -3.0}, "Tl 6p": {"electrons_per_atom": 1.7, "centre_eV": -2.4, "lower_mark_eV": -9.1, "upper_mark_eV": -0.3}, "Pb 6s": {"electrons_per_atom": 1.7, "centre_eV": -8.17, "lower_mark_eV": -10.5, "upper_mark_eV": -5.2}, "Pb 6p": {"electrons_per_atom": 2.6, "centre_eV": -1.88, "lower_mark_eV": -7.5, "upper_mark_eV": -0.7}}, "states_at_the_fermi_level_per_eV_per_atom": 0.4, "mean_states_per_eV_per_atom_in_ranges_from_the_fermi_level": {"−1.5 to 0 eV": 0.61, "−0.3 to 0 eV": 0.4, "0 to 0.3 eV": 0.47, "0 to 1.5 eV": 0.42}, "shares_at_the_fermi_level_percent": {"Tl 6p": 55, "Pb 6p": 31, "Tl 6s": 3, "Pb 6s": 1, "the rest": 9}, "states_at_the_fermi_level_per_eV_per_atom_of_its_element": {"Tl 6s": 0.033, "Tl 6p": 0.66, "Pb 6s": 0.017, "Pb 6p": 0.38}}, "structure": {"cell": {"a": 16.729, "b": 4.563, "c": 8.356, "beta": 119.33}, "sites": [["Fr", "2a", 0, 0, 0], ["Fr", "2a", 0.3266, 0, 0.3262], ["Tl", "2a", 0.0488, 0, 0.551], ["Tl", "2a", 0.6623, 0, 0.4603], ["Pb", "2a", 0.2709, 0, 0.772], ["Pb", "2a", 0.6667, 0, 0.8567]], "relaxed_in": "r²SCAN", "starting_structure": "a guess, made by putting other elements into another crystal's structure, with its cell estimated from like compounds, by learned potentials and a fit to DFT's volumes"}, "ground_state": {"method": "r²SCAN", "program": "our DFT code", "energy_above_hull_meV_per_atom": 9, "magnetic_order": "none"}, "notes_on_the_results": {"notes": ["Within 1.5 eV of the Fermi level the density of states, per eV and atom and averaged over about 0.1 eV, is highest (1.17) at −1.00 eV. It stays above half of that from −1.98 to −0.83 eV, which reaches beyond those 1.5 eV. Within 1.5 eV of the Fermi level it is lowest (0.097) at −0.55 eV."]}, "run_times": {"this_property": ["Our DFT code, r²SCAN single point with density of states (6 atoms, 320 k-points, 2,025-point k-mesh for the density of states): 2.5 min on 16 vCPUs (Intel Xeon)."]}}